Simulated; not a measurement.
{"material": "P6₃mc CdS(11-20) on Pnma InSbS₃(001)", "family": "junctions of semiconductors and insulators", "design": {"substrate": "InSbS3", "film": "CdS", "fit": 1}, "method": "One abrupt interface between two stoichiometric slabs in vacuum, at 0 K, with the film strained to the substrate. Indices are on the axes of each space group's standard setting. Each crystal was relaxed beforehand in r²SCAN+rVV10 in VASP. The learned potential PET-MAD ranked its faces and endings, and with D3 chose the arrangement, and but for magnetic metals and some other magnets set the film's thinning and inner displacements and each slab's far face, which DFT holds as they are. r²SCAN+rVV10 in our DFT code (PAW, 480 eV, dipole correction) relaxed up to 6 Å on each side of the interface, and the same atoms of each slab alone, for up to three pairs of endings. The values are those of the pair with the highest work of separation less the cost of its two cuts, which is the potential's less what the bare slabs gain in DFT. Band edges are those of the unstrained bulk crystals in HSE06, plus any spin–orbit shift from r²SCAN in VASP, lined up by the atoms' potentials in each slab's middle, and followed to the interface along any field there.", "check_against_measurements": {"summary": "The valence offsets were compared with published measurements on 103 pairs, whatever face was measured, and the conduction offsets on 40, many of them derived from measured gaps. They were 0.91 and 0.93 eV off (root mean square). Half of the valence offsets were within 0.38 eV, but 19 missed by over 1 eV, and the worst by 3.9 eV. Sorted afterwards, those with a face that is said to be made neutral by a partly filled plane, or with a warning of a field, did no better than predicting no change, and those with a gap of over 6 eV were about 1.2 eV off. The work and the dipole are unchecked. About a fifth of the library was added after this comparison: most of its magnets, ordered alloys and semimetals, every crystal of over 24 atoms, and those with Pr, Nd or a noble gas.", "properties": {"valence offset": {"bar": "missed, with a mean error in a change of 0.92 eV, against a bar of 0.35 and 1.76 for predicting no change", "least_change_taken_as_resolved": "0.95 eV"}, "conduction offset": {"bar": "missed, with a mean error in a change of 0.70 eV, against a bar of 0.35 and 1.42 for predicting no change", "least_change_taken_as_resolved": "0.95 eV"}}}, "warnings": ["Nothing tests how far the two crystals would react in time, or whether this interface could be grown. Other faces, endings or oxygen contents can give very different values."], "substrate": {"formula": "InSbS3", "space_group": "Pnma", "lattice_lengths_A": [9.315, 3.827, 13.332], "face": "(001)", "cells_in_the_ending": 1, "outer_planes_before_relaxing": "S, Sb at 0.8 Å, S at 1.2 Å, In at 2.2 Å", "on_the_relaxed_bare_face": "each element's outermost atom lies at a depth of 0.0 Å for S, 0.9 Å for Sb and 2.0 Å for In", "hse06_gap_eV": 2.15, "r2scan_rvv10_gap_without_spin_orbit_coupling_eV": 1.7, "spin_orbit_coupling_included": true, "bare_ionisation_energy_eV": 6.54, "bare_electron_affinity_eV": 4.38}, "film": {"formula": "CdS", "space_group": "P6_3mc", "lattice_lengths_A": [4.149, 4.149, 6.761], "face": "(11-20)", "cells_in_the_ending": 1, "outer_planes_before_relaxing": "Cd₂S₂, Cd₂S₂ at 2.1 Å", "on_the_relaxed_bare_face": "each element's outermost atom lies at a depth of 0.0 Å for S and 0.6 Å for Cd", "note": "The lattice lengths are the unstrained crystal's, and the bare levels the strained film's.", "hse06_gap_eV": 2.19, "r2scan_rvv10_gap_without_spin_orbit_coupling_eV": 1.59, "spin_orbit_coupling_included": true, "bare_ionisation_energy_eV": 6.65, "bare_electron_affinity_eV": 4.46}, "fit": "3 cells of CdS(11-20) on 4 of InSbS₃(001), with [1-101] along [1-10], in 142.6 Å² and 228 atoms; the film is strained by +2.1% and −4.2% in the plane and +1.4% along its normal", "values": {"valence_offset_eV": 0.05, "conduction_offset_eV": 0.09, "work_of_separation_J_per_m2": 0.2, "shortest_distance_across_A": 2.84, "interface_dipole_eV": 0.16, "alignment": "between types I and II, as the two valence edges are nearly level"}, "standard_errors": {}, "definitions": {"valence_offset_eV": "The film's valence edge less the substrate's.", "conduction_offset_eV": "The film's conduction edge less the substrate's.", "work_of_separation_J_per_m2": "The energy to part the interface into two relaxed slabs, with the film still strained.", "shortest_distance_across_A": "The shortest distance between an atom of the substrate and one of the film.", "interface_dipole_eV": "How far joining raises the film's levels against the substrate's, from where a common vacuum level puts them."}, "search": ["the learned potential PET-MAD, with D3's dispersion, relaxed 32 placings, and has a work of separation of 0.22 J/m² for this one", "InSbS₃ ends, before relaxing and in one cell of its face, in S, Sb at 0.8 Å, S at 1.2 Å, In at 2.2 Å", "CdS ends, before relaxing and in one cell of its face, in Cd₂S₂, Cd₂S₂ at 2.1 Å"], "other_endings": [], "bonding": "shortest distance across 2.84 Å (Cd–S, the film's atom first); contacts within 1.17 times their covalent radii and 0.7 Å of both atoms' shortest: Cd–S 0.7 per nm² at 2.84 Å", "structure": {"cell_A": [[3.827, 9.315, 0.0], [-11.481, 9.315, 0.0], [0.0, 0.0, 51.2]], "symbols": "S Sb S In S S In S Sb S S Sb S In S S In S Sb S S Sb S In S S In S Sb S S Sb S In S S In S Sb S S Sb S In S S In S Sb S S Sb S In S S In S Sb S S Sb S In S S In S Sb S S Sb S In S S In S Sb S S Sb S In S S In S Sb S S Sb S In S S In S Sb S S Sb S In S S In S Sb S S Sb S In S S In S Sb S Cd Cd S S Cd Cd S S Cd Cd S S Cd Cd S S Cd Cd S S Cd Cd S S Cd Cd S S Cd Cd S S Cd Cd S S Cd Cd S S Cd Cd S S Cd Cd S S Cd Cd S S Cd Cd S S Cd Cd S S Cd Cd S S Cd Cd S S Cd Cd S S Cd Cd S S Cd Cd S S Cd Cd S S Cd Cd S S Cd Cd S S Cd Cd S S Cd Cd S S Cd Cd S S Cd Cd S S", "substrate_atoms": 120, "positions_from_the_learned_potential_A": [[-8.61, 7.65, 6.55], [-10.52, 9.11, 7.48], [-6.7, 13.84, 7.68], [-4.78, 15.28, 8.56], [-4.78, 10.77, 9.12], [-6.69, 17.09, 9.54], [-6.69, 12.61, 9.9], [-4.78, 14.03, 10.84], [-4.78, 9.54, 11.3], [-6.7, 11.09, 12.04], [-6.7, 15.74, 13.2], [-4.78, 14.21, 13.98], [-4.78, 9.35, 14.4], [-6.7, 17.23, 15.35], [-6.7, 12.49, 15.73], [-4.78, 15.45, 16.18], [-4.78, 10.71, 16.56], [-10.52, 9.28, 17.51], [-6.7, 13.73, 17.93], [-4.78, 12.2, 18.71], [-8.61, 7.54, 19.87], [-10.52, 9.08, 20.57], [-6.66, 13.93, 21.1], [-4.77, 15.37, 22.04], [-4.8, 10.86, 22.41], [-6.67, 17.22, 22.81], [-6.69, 12.69, 23.38], [-4.76, 14.13, 24.26], [-4.76, 9.47, 24.47], [-6.59, 11.09, 25.5], [-4.78, 7.65, 6.55], [-6.69, 9.11, 7.48], [-2.87, 13.84, 7.68], [-4.78, 5.96, 8.56], [-0.96, 10.77, 9.12], [-6.69, 7.77, 9.54], [-2.87, 12.61, 9.9], [-4.78, 4.71, 10.84], [-0.96, 9.54, 11.3], [-2.87, 11.09, 12.04], [-6.7, 6.43, 13.2], [-4.78, 4.9, 13.98], [-0.96, 9.35, 14.4], [-6.7, 7.91, 15.35], [-2.87, 12.49, 15.73], [-4.78, 6.14, 16.18], [-0.96, 10.71, 16.56], [-6.7, 9.28, 17.51], [-2.87, 13.73, 17.93], [-0.96, 12.2, 18.71], [-4.78, 7.54, 19.87], [-6.68, 9.08, 20.64], [-2.88, 13.91, 21.07], [-4.81, 6.02, 22.0], [-0.97, 10.74, 22.24], [-6.7, 7.84, 22.82], [-2.9, 12.66, 23.31], [-4.78, 4.74, 24.21], [-0.93, 9.32, 24.26], [-2.78, 10.88, 25.2], [2.87, 7.65, 6.55], [0.96, 9.11, 7.48], [0.96, 4.52, 7.68], [-8.61, 15.28, 8.56], [-8.61, 10.77, 9.12], [0.96, 7.77, 9.54], [0.96, 3.29, 9.9], [-8.61, 14.03, 10.84], [-8.61, 9.54, 11.3], [-10.52, 11.09, 12.04], [0.96, 6.43, 13.2], [-8.61, 14.21, 13.98], [-8.61, 9.35, 14.4], [0.96, 7.91, 15.35], [0.96, 3.18, 15.73], [-8.61, 15.45, 16.18], [-8.61, 10.71, 16.56], [0.96, 9.28, 17.51], [0.96, 4.42, 17.93], [-8.61, 12.2, 18.71], [2.87, 7.54, 19.87], [0.95, 9.15, 20.59], [0.97, 4.64, 21.04], [-8.55, 15.35, 21.99], [-8.54, 10.91, 22.49], [1.0, 7.87, 22.77], [1.01, 3.4, 23.28], [-8.61, 14.18, 24.24], [-8.65, 9.67, 24.66], [-10.61, 11.1, 25.26], [-0.96, 7.65, 6.55], [-2.86, 9.11, 7.48], [-2.87, 4.52, 7.68], [-0.95, 5.96, 8.56], [-0.96, 1.45, 9.12], [-2.87, 7.77, 9.54], [-2.87, 3.29, 9.9], [-0.95, 4.71, 10.84], [2.87, 9.54, 11.3], [0.96, 11.09, 12.04], [-2.87, 6.43, 13.2], [-0.96, 4.9, 13.98], [2.87, 9.35, 14.4], [-2.87, 7.91, 15.35], [-2.87, 3.18, 15.73], [-0.96, 6.14, 16.18], [-0.96, 1.4, 16.56], [-2.87, 9.28, 17.51], [-2.87, 4.42, 17.93], [-0.96, 2.89, 18.71], [-0.96, 7.54, 19.87], [-2.87, 9.11, 20.59], [-2.91, 4.57, 21.05], [-1.0, 5.98, 21.95], [-0.99, 1.53, 22.27], [-2.91, 7.83, 22.77], [-2.88, 3.31, 23.32], [-0.97, 4.78, 24.18], [2.82, 9.47, 24.29], [0.86, 10.86, 25.22], [-0.19, 0.59, 44.01], [-8.99, 7.45, 44.02], [-6.66, 14.93, 44.65], [-9.3, 9.8, 44.62], [-8.68, 10.95, 42.48], [-7.91, 15.1, 42.48], [-7.14, 7.09, 42.37], [2.76, 8.22, 42.37], [3.41, 9.45, 40.25], [-8.53, 7.35, 40.27], [-6.51, 14.89, 40.34], [-9.38, 9.74, 40.32], [-8.71, 10.96, 38.2], [-7.85, 15.1, 38.21], [-7.11, 7.11, 38.21], [2.72, 8.16, 38.2], [3.41, 9.4, 36.1], [-8.49, 7.34, 36.1], [-6.47, 14.87, 36.1], [-9.4, 9.72, 36.1], [-8.71, 10.96, 34.0], [-7.85, 15.1, 34.0], [-7.11, 7.11, 34.0], [2.72, 8.16, 34.0], [3.38, 9.44, 31.94], [-8.57, 7.35, 31.98], [-6.51, 14.87, 31.87], [-9.42, 9.74, 31.9], [-8.6, 10.92, 29.79], [-7.88, 15.07, 29.71], [-7.11, 7.08, 29.94], [2.76, 8.2, 29.82], [-0.05, 0.58, 28.26], [-5.08, 16.41, 28.25], [-6.79, 14.89, 27.47], [-9.14, 9.53, 27.75], [-5.3, 13.01, 44.01], [-2.62, 10.55, 44.02], [-4.11, 8.72, 44.65], [-2.93, 12.91, 44.62], [-2.3, 14.06, 42.48], [-5.36, 8.89, 42.48], [-0.76, 10.2, 42.37], [-6.17, 11.32, 42.37], [-5.51, 12.55, 40.25], [-2.15, 10.45, 40.27], [-3.96, 8.68, 40.34], [-3.0, 12.85, 40.32], [-2.33, 14.06, 38.2], [-5.3, 8.89, 38.21], [-0.73, 10.21, 38.21], [-6.21, 11.27, 38.2], [-5.52, 12.51, 36.1], [-2.11, 10.44, 36.1], [-3.92, 8.66, 36.1], [-3.02, 12.82, 36.1], [-2.33, 14.06, 34.0], [-5.3, 8.89, 34.0], [-0.73, 10.21, 34.0], [-6.21, 11.27, 34.0], [-5.51, 12.53, 31.91], [-2.12, 10.41, 31.9], [-3.94, 8.66, 31.87], [-3.0, 12.8, 31.94], [-2.38, 14.02, 29.81], [-5.36, 8.9, 29.76], [-0.8, 10.25, 29.74], [-6.14, 11.32, 29.78], [-5.56, 12.76, 27.74], [-2.63, 10.65, 28.03], [-4.13, 8.68, 27.59], [-3.09, 13.04, 27.67], [-2.74, 6.8, 44.01], [-0.06, 4.34, 44.02], [-1.56, 2.51, 44.65], [-0.37, 6.7, 44.62], [0.25, 7.85, 42.48], [-2.81, 2.68, 42.48], [-9.69, 13.3, 42.37], [-3.62, 5.11, 42.37], [-2.96, 6.34, 40.25], [0.4, 4.24, 40.27], [-1.41, 2.47, 40.34], [-0.45, 6.64, 40.32], [0.22, 7.85, 38.2], [-2.75, 2.68, 38.21], [-9.66, 13.32, 38.21], [-3.66, 5.06, 38.2], [-2.96, 6.3, 36.1], [0.44, 4.23, 36.1], [-1.37, 2.45, 36.1], [-0.47, 6.61, 36.1], [0.22, 7.85, 34.0], [-2.75, 2.68, 34.0], [-9.66, 13.32, 34.0], [-3.66, 5.06, 34.0], [-2.94, 6.32, 31.93], [0.43, 4.25, 31.91], [-1.39, 2.48, 31.89], [-0.43, 6.66, 31.83], [0.24, 7.91, 29.67], [-2.81, 2.71, 29.78], [-9.65, 13.27, 29.83], [-3.67, 5.11, 29.82], [-2.75, 6.72, 28.14], [0.1, 4.48, 28.09], [-1.37, 2.56, 27.76], [-0.38, 6.81, 27.5]], "relaxed_positions_A": [[-8.61, 7.65, 6.55], [-10.52, 9.11, 7.48], [-6.7, 13.84, 7.68], [-4.78, 15.28, 8.56], [-4.78, 10.77, 9.12], [-6.69, 17.09, 9.54], [-6.69, 12.61, 9.9], [-4.78, 14.03, 10.84], [-4.78, 9.54, 11.3], [-6.7, 11.09, 12.04], [-6.7, 15.74, 13.2], [-4.78, 14.21, 13.98], [-4.78, 9.35, 14.4], [-6.7, 17.23, 15.35], [-6.7, 12.49, 15.73], [-4.78, 15.45, 16.18], [-4.78, 10.71, 16.56], [-10.52, 9.28, 17.51], [-6.7, 13.73, 17.93], [-4.78, 12.2, 18.71], [-8.61, 7.54, 19.87], [-10.52, 9.07, 20.58], [-6.67, 13.92, 21.1], [-4.77, 15.36, 22.04], [-4.8, 10.87, 22.42], [-6.67, 17.21, 22.81], [-6.69, 12.69, 23.39], [-4.76, 14.12, 24.26], [-4.77, 9.49, 24.49], [-6.6, 11.1, 25.51], [-4.78, 7.65, 6.55], [-6.69, 9.11, 7.48], [-2.87, 13.84, 7.68], [-4.78, 5.96, 8.56], [-0.96, 10.77, 9.12], [-6.69, 7.77, 9.54], [-2.87, 12.61, 9.9], [-4.78, 4.71, 10.84], [-0.96, 9.54, 11.3], [-2.87, 11.09, 12.04], [-6.7, 6.43, 13.2], [-4.78, 4.9, 13.98], [-0.96, 9.35, 14.4], [-6.7, 7.91, 15.35], [-2.87, 12.49, 15.73], [-4.78, 6.14, 16.18], [-0.96, 10.71, 16.56], [-6.7, 9.28, 17.51], [-2.87, 13.73, 17.93], [-0.96, 12.2, 18.71], [-4.78, 7.54, 19.87], [-6.69, 9.07, 20.65], [-2.89, 13.9, 21.07], [-4.81, 6.02, 22.01], [-0.96, 10.77, 22.27], [-6.7, 7.83, 22.82], [-2.9, 12.66, 23.32], [-4.78, 4.74, 24.22], [-0.93, 9.35, 24.28], [-2.78, 10.89, 25.23], [2.87, 7.65, 6.55], [0.96, 9.11, 7.48], [0.96, 4.52, 7.68], [-8.61, 15.28, 8.56], [-8.61, 10.77, 9.12], [0.96, 7.77, 9.54], [0.96, 3.29, 9.9], [-8.61, 14.03, 10.84], [-8.61, 9.54, 11.3], [-10.52, 11.09, 12.04], [0.96, 6.43, 13.2], [-8.61, 14.21, 13.98], [-8.61, 9.35, 14.4], [0.96, 7.91, 15.35], [0.96, 3.18, 15.73], [-8.61, 15.45, 16.18], [-8.61, 10.71, 16.56], [0.96, 9.28, 17.51], [0.96, 4.42, 17.93], [-8.61, 12.2, 18.71], [2.87, 7.54, 19.87], [0.95, 9.13, 20.59], [0.97, 4.64, 21.05], [-8.56, 15.35, 22.0], [-8.54, 10.91, 22.49], [0.99, 7.87, 22.78], [1.0, 3.4, 23.28], [-8.61, 14.17, 24.24], [-8.65, 9.67, 24.66], [-10.6, 11.12, 25.29], [-0.96, 7.65, 6.55], [-2.86, 9.11, 7.48], [-2.87, 4.52, 7.68], [-0.95, 5.96, 8.56], [-0.96, 1.45, 9.12], [-2.87, 7.77, 9.54], [-2.87, 3.29, 9.9], [-0.95, 4.71, 10.84], [2.87, 9.54, 11.3], [0.96, 11.09, 12.04], [-2.87, 6.43, 13.2], [-0.96, 4.9, 13.98], [2.87, 9.35, 14.4], [-2.87, 7.91, 15.35], [-2.87, 3.18, 15.73], [-0.96, 6.14, 16.18], [-0.96, 1.4, 16.56], [-2.87, 9.28, 17.51], [-2.87, 4.42, 17.93], [-0.96, 2.89, 18.71], [-0.96, 7.54, 19.87], [-2.88, 9.1, 20.6], [-2.9, 4.57, 21.05], [-1.0, 5.99, 21.96], [-0.99, 1.54, 22.31], [-2.91, 7.83, 22.77], [-2.88, 3.31, 23.32], [-0.97, 4.79, 24.19], [2.83, 9.49, 24.34], [0.86, 10.87, 25.25], [-0.19, 0.59, 44.03], [-8.99, 7.45, 44.04], [-6.66, 14.93, 44.66], [-9.3, 9.81, 44.63], [-8.68, 10.96, 42.49], [-7.91, 15.1, 42.5], [-7.14, 7.1, 42.38], [2.76, 8.22, 42.39], [3.42, 9.45, 40.27], [-8.53, 7.35, 40.28], [-6.51, 14.89, 40.36], [-9.38, 9.75, 40.34], [-8.7, 10.96, 38.22], [-7.85, 15.1, 38.22], [-7.11, 7.11, 38.22], [2.72, 8.17, 38.22], [3.42, 9.41, 36.12], [-8.49, 7.34, 36.12], [-6.47, 14.87, 36.12], [-9.39, 9.72, 36.12], [-8.7, 10.96, 34.01], [-7.85, 15.1, 34.01], [-7.11, 7.11, 34.01], [2.72, 8.17, 34.01], [3.38, 9.44, 31.95], [-8.57, 7.36, 31.99], [-6.51, 14.87, 31.88], [-9.41, 9.75, 31.91], [-8.61, 10.93, 29.8], [-7.88, 15.08, 29.74], [-7.11, 7.07, 29.95], [2.75, 8.19, 29.83], [-0.05, 0.58, 28.29], [-5.08, 16.4, 28.26], [-6.81, 14.9, 27.47], [-9.15, 9.52, 27.77], [-5.29, 13.01, 44.03], [-2.61, 10.56, 44.04], [-4.11, 8.72, 44.66], [-2.92, 12.91, 44.63], [-2.3, 14.06, 42.49], [-5.36, 8.89, 42.5], [-0.76, 10.2, 42.38], [-6.17, 11.33, 42.39], [-5.51, 12.55, 40.27], [-2.15, 10.46, 40.28], [-3.96, 8.68, 40.36], [-3.0, 12.85, 40.34], [-2.33, 14.06, 38.22], [-5.3, 8.89, 38.22], [-0.73, 10.22, 38.22], [-6.21, 11.27, 38.22], [-5.51, 12.51, 36.12], [-2.11, 10.45, 36.12], [-3.92, 8.66, 36.12], [-3.02, 12.82, 36.12], [-2.33, 14.06, 34.01], [-5.3, 8.89, 34.01], [-0.73, 10.22, 34.01], [-6.21, 11.27, 34.01], [-5.51, 12.53, 31.92], [-2.12, 10.41, 31.92], [-3.94, 8.66, 31.88], [-3.0, 12.79, 31.95], [-2.36, 14.03, 29.84], [-5.37, 8.9, 29.78], [-0.8, 10.25, 29.75], [-6.13, 11.33, 29.79], [-5.57, 12.78, 27.75], [-2.64, 10.66, 28.06], [-4.13, 8.68, 27.61], [-3.09, 13.05, 27.69], [-2.74, 6.8, 44.03], [-0.06, 4.35, 44.04], [-1.56, 2.51, 44.66], [-0.37, 6.7, 44.63], [0.25, 7.85, 42.49], [-2.8, 2.68, 42.5], [-9.69, 13.3, 42.38], [-3.62, 5.12, 42.39], [-2.96, 6.34, 40.27], [0.4, 4.25, 40.28], [-1.41, 2.47, 40.36], [-0.45, 6.64, 40.34], [0.23, 7.86, 38.22], [-2.74, 2.68, 38.22], [-9.66, 13.32, 38.22], [-3.65, 5.06, 38.22], [-2.96, 6.3, 36.12], [0.44, 4.24, 36.12], [-1.37, 2.45, 36.12], [-0.46, 6.61, 36.12], [0.23, 7.86, 34.01], [-2.74, 2.68, 34.01], [-9.66, 13.32, 34.01], [-3.65, 5.06, 34.01], [-2.95, 6.32, 31.94], [0.43, 4.26, 31.92], [-1.39, 2.48, 31.91], [-0.43, 6.66, 31.85], [0.23, 7.92, 29.7], [-2.81, 2.72, 29.8], [-9.64, 13.27, 29.83], [-3.66, 5.12, 29.82], [-2.74, 6.72, 28.13], [0.11, 4.49, 28.09], [-1.36, 2.56, 27.79], [-0.36, 6.82, 27.5]], "largest_force_eV_per_A": 0.024}, "run_times": ["structure search with the learned potential PET-MAD and D3 (228 atoms): 415 s on 16 vCPUs (AMD EPYC).", "r²SCAN+rVV10 potentials and edges of a bulk crystal in our DFT code, 2 runs (4 to 20 atoms): 5 to 7 s each on 16 vCPUs (Intel Xeon).", "HSE06 band edges of a bulk crystal in our DFT code, 2 runs (4 to 20 atoms): 15 to 23 s each on 16 vCPUs (AMD EPYC, Intel Xeon).", "r²SCAN+rVV10 relaxation of a slab in our DFT code, 3 runs (108 to 228 atoms): 119 to 585 s each on 16 vCPUs (AMD EPYC).", "r²SCAN+rVV10 single point of a slab in our DFT code, 3 runs (108 to 228 atoms): 59 to 412 s each on 16 vCPUs (AMD EPYC, Intel Xeon)."]}